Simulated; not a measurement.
{"formula": "BaBi2F12", "space_group": "P1", "property": "orbital make-up of the electronic states", "method": {"name": "r²SCAN+rVV10, with Löwdin's projections of the states", "program": "our DFT code", "known_error": "In our tests on 61 crystals, our DFT code and VASP agreed within 0.05 eV on a centre and 1 point on a share nine times in ten, but another choice of orbitals often changes a share by 10 to 60% of itself, and typically moves a centre by 0.1 eV, or by 0.3 for an early metal's d and 0.7 for a metal's p."}, "notes": ["Our DFT code projects the states on free atoms' orbitals, made orthogonal by Löwdin's method, and our own script averages over energy, so counts and shares are approximate.", "A shell's centre is the mean energy of the middle 80% of its filled states, over all its element's atoms, and its marks are the means around their 10% and 90% points. Its count includes its share of the bonds, so a formally empty shell has one too.", "What a shell has below the lowest energy that is counted, as in the 2s bands of N, O and F, is left out, so its count can be short.", "Energies are from the valence-band top, and states are counted down to −12 eV, or −17 for Ba 5p and Bi 6s. A shell may have gaps between its marks, so its centre is a mean and needn't be a level. Weight in a distant band can pull a mark far out, and the centre too.", "The shares of the highest filled and the lowest empty state are means over any states that are degenerate with them. Those within 0.3 eV can differ, since a flatter band nearby can outweigh that state.", "The rest of the states lies in shells that aren't named, such as most elements' outer s, or in no orbital, as between the atoms. Most metals' empty p shells aren't projected on, so their neighbours' counts and shares take in part of that weight.", "The empty d shell of Ba is projected on for the shares, and not for the counts.", "The d shell of Ba is wide enough to take in part of the neighbours' states, so its weight in the filled states can be too high.", "These states are calculated without spin–orbit coupling, which would split Ba 5p and Bi 6p.", "The remaining notes are on the crystal's structure and ground state.", "The gap of a halide in r²SCAN+rVV10 is typically 25 to 35% too narrow, by our tests."], "caution": "The crystal's structure or ground state is in some doubt; see the notes after the results.", "structure": {"cell": {"a": 5.146, "b": 5.701, "c": 9.095, "alpha": 96.28, "beta": 106.34, "gamma": 111.84}, "sites": [["Ba", "1a", 0, 0, 0], ["Bi", "1a", 0.1067, 0.4626, 0.6428], ["Bi", "1a", 0.4052, 0.6824, 0.2594], ["F", "1a", 0.0565, 0.5324, 0.0448], ["F", "1a", -0.0374, 0.7095, 0.7344], ["F", "1a", 0.1571, 0.3484, 0.299], ["F", "1a", 0.1838, 0.8957, 0.2893], ["F", "1a", 0.3108, 0.242, 0.6054], ["F", "1a", 0.3335, 0.7332, 0.5474], ["F", "1a", 0.4583, 0.6444, 0.8506], ["F", "1a", 0.5497, 0.4571, 0.1471], ["F", "1a", 0.5759, -0.0472, 0.1396], ["F", "1a", 0.7801, 0.8366, 0.4402], ["F", "1a", 0.7436, 0.3163, 0.4512], ["F", "1a", 0.9037, 0.206, 0.7565]], "relaxed_in": "r²SCAN+rVV10", "starting_structure": "a guess, made by putting other elements into another crystal's structure, and relaxing or resizing it with learned potentials"}, "values": {"filled_shells": {"Ba 5p": {"electrons_per_atom": 6.0, "centre_eV": -8.44, "lower_mark_eV": -8.6, "upper_mark_eV": -7.0}, "Bi 6s": {"electrons_per_atom": 0.9, "centre_eV": -7.57, "lower_mark_eV": -8.1, "upper_mark_eV": -7.3}, "Bi 6p": {"electrons_per_atom": 0.8, "centre_eV": -3.18, "lower_mark_eV": -3.6, "upper_mark_eV": -2.0}, "F 2p": {"electrons_per_atom": 5.6, "centre_eV": -1.26, "lower_mark_eV": -3.4, "upper_mark_eV": -0.3}}, "shares_within_0.3_eV_of_the_valence_band_top_percent": {"F 2p": 99, "the rest": 1}, "shares_within_0.3_eV_of_the_conduction_band_bottom_percent": {"F 2p": 53, "Bi 6s": 37, "Bi 6p": 1, "the rest": 9}, "shares_of_the_highest_filled_state_percent": {"F 2p": 99, "the rest": 1}, "shares_of_the_lowest_empty_state_percent": {"F 2p": 50, "Bi 6s": 34, "Bi 6p": 1, "the rest": 15}}, "ground_state": {"method": "r²SCAN+rVV10", "program": "our DFT code", "energy_above_hull_meV_per_atom": 38, "magnetic_order": "none"}, "notes_on_the_results": {"notes": ["The highest energy at which Ba 5p holds most of the states is −8.34 eV, and the next band begins 0.45 eV above that.", "The remaining notes are on the crystal's structure and ground state.", "The crystal's relaxation moved far from the starting structure.", "The crystal lies 38 meV per atom above another structure of this formula, one built by analogy with a form of AgBi₂F₁₂, in space group P-1."]}, "run_times": {"this_property": ["Our DFT code, r²SCAN+rVV10 single point with density of states, 2 runs (15 atoms, 90 k-points, 924-point k-mesh for the density of states): 81 s to 2.1 min each on 16 vCPUs.", "Of these, the runs added for the analysis of the shells (methods run: r²SCAN+rVV10) used 34 vCPU-minutes.", "Of these, the runs added for the analysis of the band edges (methods run: r²SCAN+rVV10) used 22 vCPU-minutes.", "A calculation may also rest on runs that weren't added for it."]}}